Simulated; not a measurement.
{"material": "Cmcm Sr₃Sn₂O₇(100) on I4mm BaSrTi₂O₆(110) [perovskite (100)]", "family": "junctions of semiconductors and insulators", "design": {"substrate": "BaSrTi2O6", "film": "Sr3Sn2O7", "fit": 1}, "method": "One abrupt interface between two stoichiometric slabs in vacuum, at 0 K, with the film strained to the substrate. Indices are on the axes of each space group's standard setting. Each crystal was relaxed beforehand in r²SCAN+rVV10 in VASP. The learned potential PET-MAD ranked its faces and endings, and with D3 chose the arrangement, and but for magnetic metals and some other magnets set the film's thinning and inner displacements and each slab's far face, which DFT holds as they are. r²SCAN+rVV10 in our DFT code (PAW, 480 eV, dipole correction) relaxed up to 6 Å on each side of the interface, and the same atoms of each slab alone, for up to three pairs of endings. The values are those of the pair with the highest work of separation less the cost of its two cuts, which is the potential's less what the bare slabs gain in DFT. Band edges are those of the unstrained bulk crystals in HSE06, plus any spin–orbit shift from r²SCAN in VASP, lined up by the atoms' potentials in each slab's middle, and followed to the interface along any field there.", "check_against_measurements": {"summary": "The valence offsets were compared with published measurements on 103 pairs, whatever face was measured, and the conduction offsets on 40, many of them derived from measured gaps. They were 0.91 and 0.93 eV off (root mean square). Half of the valence offsets were within 0.38 eV, but 19 missed by over 1 eV, and the worst by 3.9 eV. Sorted afterwards, those with a face that is said to be made neutral by a partly filled plane, or with a warning of a field, did no better than predicting no change, and those with a gap of over 6 eV were about 1.2 eV off. The work and the dipole are unchecked. About a fifth of the library was added after this comparison: most of its magnets, ordered alloys and semimetals, every crystal of over 24 atoms, and those with Pr, Nd or a noble gas.", "properties": {"valence offset": {"bar": "missed, with a mean error in a change of 0.92 eV, against a bar of 0.35 and 1.76 for predicting no change", "least_change_taken_as_resolved": "0.95 eV"}, "conduction offset": {"bar": "missed, with a mean error in a change of 0.70 eV, against a bar of 0.35 and 1.42 for predicting no change", "least_change_taken_as_resolved": "0.95 eV"}}}, "known_limit": "Our DFT code often warns that a k-mesh, which is shifted off Γ, lacks the crystal's symmetry. For 107 bulk crystals with that warning, the HSE06 gaps were within 0.1 eV of VASP's. Its effect on the slabs is untested.", "warnings": ["BaSrTi₂O₆ is a small ordered cell, which stands for a crystal whose mixed atoms are usually disordered. Its gap and band edges may differ from a random one's by a few tenths of an eV.", "Nothing tests how far the two crystals would react in time, or whether this interface could be grown. Other faces, endings or oxygen contents can give very different values."], "substrate": {"formula": "BaSrTi2O6", "space_group": "I4mm", "lattice_lengths_A": [5.577, 5.577, 7.928], "face": "(110)", "cells_in_the_ending": 1, "outer_planes_before_relaxing": "Ti₂O₄, BaSrO₂ at 2.0 Å", "on_the_relaxed_bare_face": "each element's outermost atom lies at a depth of 0.0 Å for O, 0.1 Å for Ti, 1.8 Å for Sr and 1.9 Å for Ba", "hse06_gap_eV": 3.31, "r2scan_rvv10_gap_without_spin_orbit_coupling_eV": 2.23, "spin_orbit_coupling_included": true, "bare_ionisation_energy_eV": 7.32, "bare_electron_affinity_eV": 4.01}, "film": {"formula": "Sr3Sn2O7", "space_group": "Cmcm", "lattice_lengths_A": [20.533, 5.791, 5.709], "face": "(100)", "cells_in_the_ending": 1, "outer_planes_before_relaxing": "Sr₂O₂, Sn₂O₂ at 1.9 Å, O₂ at 2.3 Å", "on_the_relaxed_bare_face": "each element's outermost atom lies at a depth of 0.0 Å for O, 0.1 Å for Sr and 2.1 Å for Sn", "note": "The lattice lengths are the unstrained crystal's, and the bare levels the strained film's.", "hse06_gap_eV": 4.13, "r2scan_rvv10_gap_without_spin_orbit_coupling_eV": 3.16, "spin_orbit_coupling_included": true, "bare_ionisation_energy_eV": 5.09, "bare_electron_affinity_eV": 0.96}, "fit": "1 cell of Sr₃Sn₂O₇(100) on 1 of BaSrTi₂O₆(110), with [010] along [1-11], in 31.3 Å² and 98 atoms; the film is strained by −2.0% and −3.5% in the plane and +2.5% along its normal", "values": {"valence_offset_eV": -0.47, "conduction_offset_eV": 0.35, "work_of_separation_J_per_m2": 3.0, "shortest_distance_across_A": 1.94, "interface_dipole_eV": -2.7, "alignment": "straddling (type I), with the lower conduction edge in BaSrTi₂O₆ and the higher valence edge in BaSrTi₂O₆"}, "standard_errors": {}, "definitions": {"valence_offset_eV": "The film's valence edge less the substrate's.", "conduction_offset_eV": "The film's conduction edge less the substrate's.", "work_of_separation_J_per_m2": "The energy to part the interface into two relaxed slabs, with the film still strained.", "shortest_distance_across_A": "The shortest distance between an atom of the substrate and one of the film.", "interface_dipole_eV": "How far joining raises the film's levels against the substrate's, from where a common vacuum level puts them."}, "search": ["the learned potential PET-MAD, with D3's dispersion, relaxed 32 placings of 2 pairs of endings, and has a work of separation of 3.06 J/m² for this one", "BaSrTi₂O₆ ends, before relaxing and in one cell of its face, in Ti₂O₄, BaSrO₂ at 2.0 Å", "Sr₃Sn₂O₇ ends, before relaxing and in one cell of its face, in Sr₂O₂, Sn₂O₂ at 1.9 Å, O₂ at 2.3 Å", "BaSrTi₂O₆'s indices are on its ordered cell's axes, and its (110) is the (100) face of its parent perovskite"], "other_endings": ["in the same DFT with BaSrTi₂O₆ ending in BaSrO₂, Ti₂O₄ at 2.0 Å, which ranks 1.47 J/m² behind: valence offset −0.60 eV, conduction offset +0.22 eV, dipole +0.32 eV and work of separation 1.53 J/m², with a bare ionisation energy of 4.17 eV for BaSrTi₂O₆ and Sr–O nearest across (its joined cell's furthest atom, of O, moved 0.45 Å)"], "bonding": "shortest distance across 1.94 Å (O–Ti, the film's atom first); contacts within 1.17 times their covalent radii and 0.7 Å of both atoms' shortest: O–Ti 6.4 per nm² at 1.94 Å, Sr–O 25.6 per nm² at 2.62–2.85 Å", "structure": {"cell_A": [[5.592, 0.0, 0.0], [-0.029, 5.591, 0.0], [0.0, 0.0, 51.84]], "symbols": "Ba Sr O O O Ti Ti O O O Ba Sr O O O Ti Ti O O O Ba Sr O O O Ti Ti O O O Ba Sr O O O Ti Ti O O O Ba Sr O O O Ti Ti O O O O O Sr Sr O O Sn Sn O O Sr Sr O O O O Sn Sn O O Sr Sr O O O O Sr Sr O O Sn Sn O O Sr Sr O O O O Sn Sn O O Sr Sr O O", "substrate_atoms": 50, "positions_from_the_learned_potential_A": [[2.77, 2.82, 6.73], [0.0, 0.01, 7.01], [2.72, 0.03, 6.74], [5.54, 2.87, 6.74], [1.34, 4.23, 8.68], [2.79, 0.01, 8.63], [-0.01, 2.8, 8.63], [4.12, 4.24, 8.66], [1.35, 1.45, 8.66], [4.15, 1.43, 8.64], [5.57, 0.02, 10.69], [2.78, 2.81, 10.69], [5.51, 2.84, 10.66], [2.75, 0.06, 10.66], [4.13, 1.45, 12.61], [-0.01, 2.79, 12.62], [2.77, 5.59, 12.62], [1.33, 1.46, 12.62], [4.11, 4.25, 12.62], [1.32, 4.25, 12.62], [2.76, 2.82, 14.59], [5.58, 0.01, 14.59], [2.74, 0.05, 14.59], [5.53, 2.85, 14.59], [1.32, 4.25, 16.56], [2.77, 5.59, 16.56], [-0.01, 2.79, 16.56], [4.11, 4.25, 16.56], [1.33, 1.46, 16.56], [4.13, 1.45, 16.57], [5.57, 0.02, 18.53], [2.77, 2.8, 18.53], [5.52, 2.84, 18.53], [2.75, 0.06, 18.53], [4.13, 1.47, 20.47], [5.56, 2.77, 20.51], [2.76, 5.56, 20.51], [1.32, 1.47, 20.52], [4.1, 4.26, 20.48], [1.32, 4.26, 20.53], [2.74, 2.8, 22.47], [5.52, 5.58, 22.48], [2.82, 0.06, 22.47], [5.48, 2.86, 22.46], [1.32, 4.27, 24.35], [2.71, 5.54, 24.45], [5.55, 2.74, 24.45], [4.11, 4.28, 24.51], [1.29, 1.44, 24.36], [4.14, 1.47, 24.53], [2.93, 2.93, 45.11], [5.33, 0.13, 45.11], [5.47, 2.73, 44.98], [2.78, 5.52, 44.98], [1.66, 1.15, 43.22], [1.01, 3.95, 43.21], [2.72, 2.86, 43.06], [5.55, 0.07, 43.06], [4.43, 1.77, 42.85], [3.82, 4.56, 42.84], [2.76, 0.17, 40.98], [5.51, 2.97, 40.98], [0.26, 0.07, 41.0], [2.42, 2.84, 41.0], [4.13, 1.51, 39.23], [4.12, 4.31, 39.26], [5.54, 0.11, 38.94], [2.72, 2.91, 38.94], [1.34, 1.51, 38.65], [1.32, 4.3, 38.68], [2.76, 0.11, 37.03], [5.5, 2.91, 37.03], [5.26, 0.1, 36.86], [3.0, 2.92, 36.86], [0.2, 2.92, 34.61], [2.47, 0.1, 34.6], [2.71, 2.91, 34.44], [5.56, 0.1, 34.44], [4.14, 1.5, 32.82], [4.11, 4.3, 32.78], [5.52, 2.91, 32.53], [2.74, 0.11, 32.53], [1.34, 1.52, 32.24], [1.32, 4.31, 32.21], [5.57, 0.17, 30.48], [2.7, 2.96, 30.48], [3.06, 0.09, 30.47], [5.21, 2.84, 30.47], [1.61, 1.75, 28.58], [1.04, 4.55, 28.6], [2.76, 0.08, 28.43], [5.51, 2.87, 28.43], [4.43, 1.18, 28.19], [3.83, 3.98, 28.22], [5.52, 5.56, 26.32], [2.73, 2.76, 26.34], [2.56, 0.09, 26.36], [0.12, 2.91, 26.36]], "relaxed_positions_A": [[2.77, 2.82, 6.73], [0.0, 0.01, 7.01], [2.72, 0.03, 6.74], [5.54, 2.87, 6.74], [1.34, 4.23, 8.68], [2.79, 0.01, 8.63], [-0.01, 2.8, 8.63], [4.12, 4.24, 8.66], [1.35, 1.45, 8.66], [4.15, 1.43, 8.64], [5.57, 0.02, 10.69], [2.78, 2.81, 10.69], [5.51, 2.84, 10.66], [2.75, 0.06, 10.66], [4.13, 1.45, 12.61], [-0.01, 2.79, 12.62], [2.77, 5.59, 12.62], [1.33, 1.46, 12.62], [4.11, 4.25, 12.62], [1.32, 4.25, 12.62], [2.76, 2.82, 14.59], [5.58, 0.01, 14.59], [2.74, 0.05, 14.59], [5.53, 2.85, 14.59], [1.32, 4.25, 16.56], [2.77, 5.59, 16.56], [-0.01, 2.79, 16.56], [4.11, 4.25, 16.56], [1.33, 1.46, 16.56], [4.13, 1.45, 16.57], [5.57, 0.02, 18.53], [2.77, 2.8, 18.53], [5.52, 2.84, 18.53], [2.75, 0.06, 18.53], [4.13, 1.47, 20.48], [5.56, 2.77, 20.5], [2.76, 5.56, 20.5], [1.32, 1.47, 20.52], [4.1, 4.26, 20.49], [1.32, 4.26, 20.53], [2.74, 2.8, 22.47], [5.53, 5.57, 22.47], [2.81, 0.06, 22.47], [5.48, 2.87, 22.47], [1.32, 4.27, 24.36], [2.71, 5.55, 24.44], [5.55, 2.75, 24.44], [4.11, 4.28, 24.51], [1.29, 1.44, 24.37], [4.14, 1.47, 24.53], [2.94, 2.93, 45.12], [5.34, 0.13, 45.12], [5.47, 2.73, 44.99], [2.79, 5.52, 44.98], [1.66, 1.15, 43.23], [1.01, 3.95, 43.21], [2.72, 2.86, 43.07], [5.55, 0.07, 43.07], [4.43, 1.76, 42.86], [3.82, 4.56, 42.84], [2.76, 0.17, 40.98], [5.51, 2.96, 40.98], [0.26, 0.07, 41.0], [2.42, 2.84, 41.0], [4.13, 1.51, 39.23], [4.12, 4.3, 39.26], [5.54, 0.11, 38.94], [2.73, 2.9, 38.94], [1.34, 1.51, 38.66], [1.32, 4.3, 38.69], [2.76, 0.1, 37.03], [5.51, 2.91, 37.03], [5.27, 0.1, 36.87], [3.0, 2.92, 36.87], [0.2, 2.92, 34.61], [2.47, 0.09, 34.61], [2.71, 2.91, 34.44], [5.56, 0.1, 34.44], [4.14, 1.5, 32.82], [4.11, 4.3, 32.78], [5.52, 2.9, 32.54], [2.75, 0.11, 32.54], [1.34, 1.51, 32.24], [1.32, 4.31, 32.22], [5.57, 0.16, 30.47], [2.7, 2.96, 30.47], [3.06, 0.08, 30.48], [5.22, 2.84, 30.48], [1.61, 1.74, 28.59], [1.05, 4.54, 28.61], [2.76, 0.07, 28.43], [5.51, 2.87, 28.43], [4.44, 1.17, 28.22], [3.82, 3.97, 28.24], [5.52, 5.57, 26.31], [2.73, 2.77, 26.33], [2.56, 0.09, 26.37], [0.12, 2.91, 26.37]], "largest_force_eV_per_A": 0.063}, "run_times": ["structure search with the learned potential PET-MAD and D3 (98 atoms): 410 s on 16 vCPUs (Intel Xeon).", "r²SCAN+rVV10 potentials and edges of a bulk crystal in our DFT code, 2 runs (10 to 24 atoms): 10 to 11 s each on 16 vCPUs (AMD EPYC).", "HSE06 band edges of a bulk crystal in our DFT code (10 atoms): 11 s on 16 vCPUs (AMD EPYC).", "HSE06 band edges of a bulk crystal in our DFT code (24 atoms): 8 s on 60 vCPUs (AMD EPYC).", "r²SCAN+rVV10 relaxation of a slab in our DFT code, 5 runs (48 to 98 atoms): 40 to 368 s each on 16 vCPUs (AMD EPYC).", "r²SCAN+rVV10 single point of a slab in our DFT code, 5 runs (48 to 98 atoms): 20 to 132 s each on 16 vCPUs (AMD EPYC, Intel Xeon)."]}